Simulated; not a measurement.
{"material": "F-43m AlAs(110) on Fm-3m ZrO₂(110)", "family": "junctions of semiconductors and insulators", "design": {"substrate": "ZrO2 Fm-3m", "film": "AlAs", "fit": 1}, "method": "One abrupt interface between two stoichiometric slabs in vacuum, at 0 K, with the film strained to the substrate. Indices are on the axes of each space group's standard setting. Each crystal was relaxed beforehand in r²SCAN+rVV10 in VASP. The learned potential PET-MAD ranked its faces and endings, and with D3 chose the arrangement, and but for magnetic metals and some other magnets set the film's thinning and inner displacements and each slab's far face, which DFT holds as they are. r²SCAN+rVV10 in our DFT code (PAW, 480 eV, dipole correction) relaxed up to 6 Å on each side of the interface, and the same atoms of each slab alone, for up to three pairs of endings. The values are those of the pair with the highest work of separation less the cost of its two cuts, which is the potential's less what the bare slabs gain in DFT. Band edges are those of the unstrained bulk crystals in HSE06, plus any spin–orbit shift from r²SCAN in VASP, lined up by the atoms' potentials in each slab's middle, and followed to the interface along any field there.", "check_against_measurements": {"summary": "The valence offsets were compared with published measurements on 103 pairs, whatever face was measured, and the conduction offsets on 40, many of them derived from measured gaps. They were 0.91 and 0.93 eV off (root mean square). Half of the valence offsets were within 0.38 eV, but 19 missed by over 1 eV, and the worst by 3.9 eV. Sorted afterwards, those with a face that is said to be made neutral by a partly filled plane, or with a warning of a field, did no better than predicting no change, and those with a gap of over 6 eV were about 1.2 eV off. The work and the dipole are unchecked. About a fifth of the library was added after this comparison: most of its magnets, ordered alloys and semimetals, every crystal of over 24 atoms, and those with Pr, Nd or a noble gas.", "properties": {"valence offset": {"bar": "missed, with a mean error in a change of 0.92 eV, against a bar of 0.35 and 1.76 for predicting no change", "least_change_taken_as_resolved": "0.95 eV"}, "conduction offset": {"bar": "missed, with a mean error in a change of 0.70 eV, against a bar of 0.35 and 1.42 for predicting no change", "least_change_taken_as_resolved": "0.95 eV"}}}, "known_limit": "Our DFT code often warns that a k-mesh, which is shifted off Γ, lacks the crystal's symmetry. For 107 bulk crystals with that warning, the HSE06 gaps were within 0.1 eV of VASP's. Its effect on the slabs is untested.", "warnings": ["Nothing tests how far the two crystals would react in time, or whether this interface could be grown. Other faces, endings or oxygen contents can give very different values."], "caution": "Some of these results are doubtful; see the notes after them.", "substrate": {"formula": "ZrO2", "space_group": "Fm-3m", "lattice_lengths_A": [5.081, 5.081, 5.081], "face": "(110)", "cells_in_the_ending": 1, "outer_planes_before_relaxing": "ZrO₂, ZrO₂ at 1.8 Å", "on_the_relaxed_bare_face": "each element's outermost atom lies at a depth of 0.0 Å for O and 0.3 Å for Zr", "hse06_gap_eV": 5.0, "r2scan_rvv10_gap_without_spin_orbit_coupling_eV": 3.89, "spin_orbit_coupling_included": true, "bare_ionisation_energy_eV": 6.54, "bare_electron_affinity_eV": 1.55}, "film": {"formula": "AlAs", "space_group": "F-43m", "lattice_lengths_A": [5.667, 5.667, 5.667], "face": "(110)", "cells_in_the_ending": 1, "outer_planes_before_relaxing": "AlAs, AlAs at 2.0 Å", "on_the_relaxed_bare_face": "each element's outermost atom lies at a depth of 0.0 Å for As and 0.7 Å for Al", "note": "The lattice lengths are the unstrained crystal's, and the bare levels the strained film's.", "hse06_gap_eV": 1.98, "r2scan_rvv10_gap_without_spin_orbit_coupling_eV": 1.76, "spin_orbit_coupling_included": true, "bare_ionisation_energy_eV": 5.91, "bare_electron_affinity_eV": 3.93}, "fit": "3 cells of AlAs(110) on 4 of ZrO₂(110), with [1-1-2] along [1-10], in 73.0 Å² and 186 atoms; the film is strained by +3.5% and +3.5% in the plane and −1.8% along its normal", "values": {"valence_offset_eV": 3.16, "conduction_offset_eV": 0.14, "work_of_separation_J_per_m2": 1.19, "shortest_distance_across_A": 1.72, "interface_dipole_eV": 2.52, "alignment": "between types I and II, as the two conduction edges are nearly level"}, "standard_errors": {}, "definitions": {"valence_offset_eV": "The film's valence edge less the substrate's.", "conduction_offset_eV": "The film's conduction edge less the substrate's.", "work_of_separation_J_per_m2": "The energy to part the interface into two relaxed slabs, with the film still strained.", "shortest_distance_across_A": "The shortest distance between an atom of the substrate and one of the film.", "interface_dipole_eV": "How far joining raises the film's levels against the substrate's, from where a common vacuum level puts them."}, "search": ["the learned potential PET-MAD, with D3's dispersion, relaxed 32 placings, and has a work of separation of 1.32 J/m² for this one", "ZrO₂ ends, before relaxing and in one cell of its face, in ZrO₂, ZrO₂ at 1.8 Å", "AlAs ends, before relaxing and in one cell of its face, in AlAs, AlAs at 2.0 Å"], "other_endings": [], "bonding": "shortest distance across 1.72 Å (Al–O, the film's atom first); contacts within 1.17 times their covalent radii and 0.7 Å of both atoms' shortest: Al–O 2.7 per nm² at 1.72–1.76 Å, As–Zr 2.7 per nm² at 2.87–2.91 Å", "structure": {"cell_A": [[7.185, 0.0, 0.0], [0.0, 10.161, 0.0], [0.0, 0.0, 50.4]], "symbols": "Zr O O Zr O O Zr O O Zr O O Zr O O Zr O O Zr O O Zr O O Zr O O Zr O O Zr O O Zr O O Zr O O Zr O O Zr O O Zr O O Zr O O Zr O O Zr O O Zr O O Zr O O Zr O O Zr O O Zr O O Zr O O Zr O O Zr O O Zr O O Zr O O Zr O O Zr O O Zr O O Zr O O Zr O O Zr O O Zr O O Zr O O Zr O O Zr O O Zr O O Zr O O Zr O O Zr O O Zr O O Al As Al As Al As Al As Al As Al As Al As Al As Al As Al As Al As Al As Al As Al As Al As Al As Al As Al As Al As Al As Al As Al As Al As Al As Al As Al As Al As", "substrate_atoms": 132, "positions_from_the_learned_potential_A": [[0.0, 10.16, 7.11], [1.8, 1.23, 6.85], [1.8, 3.86, 6.85], [1.8, 2.54, 8.5], [0.0, 3.8, 8.68], [0.0, 1.27, 8.68], [7.18, 0.0, 10.55], [1.8, 1.27, 10.48], [1.8, 3.82, 10.48], [1.8, 2.54, 12.27], [0.0, 3.81, 12.27], [0.0, 1.27, 12.27], [0.0, 0.0, 14.06], [1.8, 1.27, 14.06], [1.8, 3.81, 14.06], [1.8, 2.54, 15.86], [0.0, 3.81, 15.86], [0.0, 1.27, 15.86], [0.0, 0.0, 17.65], [1.8, 1.27, 17.65], [1.8, 3.81, 17.65], [1.8, 2.54, 19.45], [0.0, 3.81, 19.45], [0.0, 1.27, 19.45], [0.03, 10.11, 21.2], [1.8, 1.3, 21.17], [1.82, 3.86, 21.39], [1.85, 2.6, 22.99], [6.97, 3.81, 23.15], [0.32, 1.23, 23.2], [7.06, 10.09, 24.76], [3.37, 0.83, 26.36], [1.78, 3.75, 24.7], [0.0, 5.08, 7.11], [1.8, 6.31, 6.85], [1.8, 8.94, 6.85], [1.8, 7.62, 8.5], [0.0, 8.88, 8.68], [0.0, 6.35, 8.68], [7.18, 5.08, 10.55], [1.8, 6.35, 10.48], [1.8, 8.9, 10.48], [1.8, 7.62, 12.27], [0.0, 8.89, 12.27], [0.0, 6.35, 12.27], [0.0, 5.08, 14.06], [1.8, 6.35, 14.06], [1.8, 8.89, 14.06], [1.8, 7.62, 15.86], [0.0, 8.89, 15.86], [0.0, 6.35, 15.86], [0.0, 5.08, 17.65], [1.8, 6.35, 17.65], [1.8, 8.89, 17.65], [1.8, 7.62, 19.45], [0.0, 8.89, 19.45], [0.0, 6.35, 19.45], [7.17, 5.14, 21.22], [1.78, 6.36, 21.15], [1.8, 8.92, 21.31], [1.78, 7.72, 23.15], [7.07, 8.86, 23.02], [0.1, 6.38, 23.02], [0.12, 5.09, 24.8], [1.78, 6.39, 25.0], [1.8, 9.25, 24.67], [3.59, 10.16, 7.11], [5.39, 1.23, 6.85], [5.39, 3.86, 6.85], [5.39, 2.54, 8.5], [3.59, 3.8, 8.68], [3.59, 1.27, 8.68], [3.59, 0.0, 10.55], [5.39, 1.27, 10.48], [5.39, 3.82, 10.48], [5.39, 2.54, 12.27], [3.59, 3.81, 12.27], [3.59, 1.27, 12.27], [3.59, 0.0, 14.06], [5.39, 1.27, 14.06], [5.39, 3.81, 14.06], [5.39, 2.54, 15.86], [3.59, 3.81, 15.86], [3.59, 1.27, 15.86], [3.59, 0.0, 17.65], [5.39, 1.27, 17.65], [5.39, 3.81, 17.65], [5.39, 2.54, 19.45], [3.59, 3.81, 19.45], [3.59, 1.27, 19.45], [3.59, 10.1, 21.21], [5.42, 1.26, 21.38], [5.36, 3.82, 21.18], [5.42, 2.47, 23.0], [3.84, 3.78, 23.27], [3.4, 1.22, 23.13], [3.79, 10.1, 24.75], [5.48, 1.3, 24.67], [6.56, 4.44, 26.45], [3.59, 5.08, 7.11], [5.39, 6.31, 6.85], [5.39, 8.94, 6.85], [5.39, 7.62, 8.5], [3.59, 8.88, 8.68], [3.59, 6.35, 8.68], [3.59, 5.08, 10.55], [5.39, 6.35, 10.48], [5.39, 8.9, 10.48], [5.39, 7.62, 12.27], [3.59, 8.89, 12.27], [3.59, 6.35, 12.27], [3.59, 5.08, 14.06], [5.39, 6.35, 14.06], [5.39, 8.89, 14.06], [5.39, 7.62, 15.86], [3.59, 8.89, 15.86], [3.59, 6.35, 15.86], [3.59, 5.08, 17.65], [5.39, 6.35, 17.65], [5.39, 8.89, 17.65], [5.39, 7.62, 19.45], [3.59, 8.89, 19.45], [3.59, 6.35, 19.45], [3.61, 5.14, 21.19], [5.38, 6.35, 21.31], [5.4, 8.93, 21.15], [5.38, 7.48, 23.17], [3.69, 8.77, 22.98], [3.41, 6.31, 23.03], [3.38, 5.14, 24.81], [5.31, 5.97, 24.62], [5.44, 8.85, 24.9], [5.1, 5.16, 42.9], [2.97, 4.13, 43.55], [1.86, 4.91, 41.51], [6.68, 4.04, 41.43], [5.44, 4.93, 39.45], [3.06, 4.07, 39.47], [1.85, 4.92, 37.5], [6.67, 4.05, 37.5], [5.45, 4.92, 35.53], [3.08, 4.05, 35.53], [1.85, 4.92, 33.56], [6.67, 4.05, 33.56], [5.47, 4.93, 31.59], [3.1, 4.07, 31.58], [1.94, 4.92, 29.53], [6.79, 4.02, 29.73], [5.59, 4.91, 27.82], [3.23, 4.13, 27.57], [0.31, 8.55, 42.9], [5.37, 7.51, 43.55], [4.25, 8.3, 41.51], [1.89, 7.43, 41.43], [0.65, 8.31, 39.45], [5.46, 7.45, 39.47], [4.25, 8.31, 37.5], [1.88, 7.44, 37.5], [0.66, 8.31, 35.53], [5.48, 7.44, 35.53], [4.25, 8.31, 33.56], [1.88, 7.44, 33.56], [0.65, 8.31, 31.6], [5.47, 7.45, 31.61], [4.26, 8.35, 29.61], [1.92, 7.43, 29.64], [0.29, 8.52, 28.2], [5.42, 7.4, 27.71], [2.7, 1.77, 42.9], [0.58, 0.74, 43.55], [6.65, 1.53, 41.51], [4.29, 0.65, 41.43], [3.04, 1.54, 39.45], [0.67, 0.68, 39.47], [6.64, 1.53, 37.5], [4.28, 0.66, 37.5], [3.05, 1.53, 35.53], [0.69, 0.66, 35.53], [6.64, 1.53, 33.56], [4.28, 0.66, 33.56], [3.01, 1.55, 31.61], [0.64, 0.67, 31.56], [6.53, 1.54, 29.57], [4.18, 0.7, 29.66], [2.85, 1.64, 27.77], [0.48, 0.71, 27.55]], "relaxed_positions_A": [[0.0, 10.16, 7.11], [1.8, 1.23, 6.85], [1.8, 3.86, 6.85], [1.8, 2.54, 8.5], [0.0, 3.8, 8.68], [0.0, 1.27, 8.68], [7.18, 0.0, 10.55], [1.8, 1.27, 10.48], [1.8, 3.82, 10.48], [1.8, 2.54, 12.27], [0.0, 3.81, 12.27], [0.0, 1.27, 12.27], [0.0, 0.0, 14.06], [1.8, 1.27, 14.06], [1.8, 3.81, 14.06], [1.8, 2.54, 15.86], [0.0, 3.81, 15.86], [0.0, 1.27, 15.86], [0.0, 0.0, 17.65], [1.8, 1.27, 17.65], [1.8, 3.81, 17.65], [1.8, 2.54, 19.45], [0.0, 3.81, 19.45], [0.0, 1.27, 19.45], [0.02, 10.12, 21.24], [1.8, 1.36, 21.16], [1.81, 3.91, 21.4], [1.83, 2.61, 22.99], [6.98, 3.76, 23.16], [0.35, 1.17, 23.19], [7.05, 10.05, 24.78], [3.34, 0.88, 26.29], [1.78, 3.74, 24.71], [0.0, 5.08, 7.11], [1.8, 6.31, 6.85], [1.8, 8.94, 6.85], [1.8, 7.62, 8.5], [0.0, 8.88, 8.68], [0.0, 6.35, 8.68], [7.18, 5.08, 10.55], [1.8, 6.35, 10.48], [1.8, 8.9, 10.48], [1.8, 7.62, 12.27], [0.0, 8.89, 12.27], [0.0, 6.35, 12.27], [0.0, 5.08, 14.06], [1.8, 6.35, 14.06], [1.8, 8.89, 14.06], [1.8, 7.62, 15.86], [0.0, 8.89, 15.86], [0.0, 6.35, 15.86], [0.0, 5.08, 17.65], [1.8, 6.35, 17.65], [1.8, 8.89, 17.65], [1.8, 7.62, 19.45], [0.0, 8.89, 19.45], [0.0, 6.35, 19.45], [7.16, 5.15, 21.25], [1.78, 6.42, 21.17], [1.79, 8.97, 21.3], [1.78, 7.69, 23.14], [7.06, 8.8, 22.99], [0.11, 6.32, 23.03], [0.12, 5.05, 24.85], [1.77, 6.36, 25.02], [1.8, 9.2, 24.64], [3.59, 10.16, 7.11], [5.39, 1.23, 6.85], [5.39, 3.86, 6.85], [5.39, 2.54, 8.5], [3.59, 3.8, 8.68], [3.59, 1.27, 8.68], [3.59, 0.0, 10.55], [5.39, 1.27, 10.48], [5.39, 3.82, 10.48], [5.39, 2.54, 12.27], [3.59, 3.81, 12.27], [3.59, 1.27, 12.27], [3.59, 0.0, 14.06], [5.39, 1.27, 14.06], [5.39, 3.81, 14.06], [5.39, 2.54, 15.86], [3.59, 3.81, 15.86], [3.59, 1.27, 15.86], [3.59, 0.0, 17.65], [5.39, 1.27, 17.65], [5.39, 3.81, 17.65], [5.39, 2.54, 19.45], [3.59, 3.81, 19.45], [3.59, 1.27, 19.45], [3.6, 10.11, 21.24], [5.42, 1.33, 21.37], [5.37, 3.89, 21.17], [5.4, 2.46, 23.03], [3.82, 3.76, 23.25], [3.38, 1.19, 23.12], [3.76, 10.07, 24.75], [5.49, 1.25, 24.64], [6.53, 4.37, 26.44], [3.59, 5.08, 7.11], [5.39, 6.31, 6.85], [5.39, 8.94, 6.85], [5.39, 7.62, 8.5], [3.59, 8.88, 8.68], [3.59, 6.35, 8.68], [3.59, 5.08, 10.55], [5.39, 6.35, 10.48], [5.39, 8.9, 10.48], [5.39, 7.62, 12.27], [3.59, 8.89, 12.27], [3.59, 6.35, 12.27], [3.59, 5.08, 14.06], [5.39, 6.35, 14.06], [5.39, 8.89, 14.06], [5.39, 7.62, 15.86], [3.59, 8.89, 15.86], [3.59, 6.35, 15.86], [3.59, 5.08, 17.65], [5.39, 6.35, 17.65], [5.39, 8.89, 17.65], [5.39, 7.62, 19.45], [3.59, 8.89, 19.45], [3.59, 6.35, 19.45], [3.61, 5.15, 21.24], [5.37, 6.42, 21.31], [5.4, 9.02, 21.09], [5.37, 7.44, 23.23], [3.71, 8.74, 22.94], [3.4, 6.27, 23.05], [3.34, 5.1, 24.89], [5.31, 5.91, 24.61], [5.43, 8.82, 24.89], [5.1, 5.11, 42.9], [2.98, 4.08, 43.55], [1.87, 4.86, 41.51], [6.69, 3.99, 41.43], [5.44, 4.88, 39.45], [3.07, 4.02, 39.48], [1.86, 4.87, 37.5], [6.68, 4.0, 37.5], [5.45, 4.87, 35.53], [3.09, 4.0, 35.53], [1.86, 4.87, 33.56], [6.68, 4.0, 33.56], [5.48, 4.88, 31.6], [3.11, 4.02, 31.58], [1.95, 4.87, 29.56], [6.8, 3.96, 29.73], [5.6, 4.88, 27.85], [3.24, 4.1, 27.58], [0.31, 8.5, 42.9], [5.37, 7.46, 43.55], [4.26, 8.25, 41.51], [1.9, 7.38, 41.43], [0.65, 8.26, 39.45], [5.46, 7.4, 39.48], [4.25, 8.26, 37.5], [1.89, 7.39, 37.5], [0.66, 8.26, 35.53], [5.48, 7.39, 35.53], [4.25, 8.26, 33.56], [1.89, 7.39, 33.56], [0.65, 8.26, 31.62], [5.47, 7.4, 31.6], [4.28, 8.28, 29.6], [1.93, 7.38, 29.63], [0.3, 8.43, 28.17], [5.41, 7.36, 27.63], [2.71, 1.73, 42.9], [0.58, 0.69, 43.55], [6.66, 1.48, 41.51], [4.3, 0.61, 41.43], [3.05, 1.49, 39.45], [0.67, 0.63, 39.48], [6.65, 1.48, 37.5], [4.28, 0.62, 37.5], [3.06, 1.48, 35.53], [0.69, 0.62, 35.53], [6.65, 1.48, 33.56], [4.28, 0.62, 33.56], [3.03, 1.49, 31.61], [0.65, 0.61, 31.55], [6.53, 1.49, 29.58], [4.19, 0.64, 29.62], [2.84, 1.6, 27.77], [0.48, 0.64, 27.52]], "largest_force_eV_per_A": 0.078}, "notes_on_the_results": {"warnings": ["The joined cell has rearranged, moving an atom of O in ZrO₂ by 2.2 Å, and another search could end elsewhere.", "The crystals have begun to react or mix, and the values include that. These atoms have lost at least half of their shortest bonds to their own crystal, and are bonded to the other: 2 O of ZrO₂ (from Zr to Al)."]}, "run_times": ["structure search with the learned potential PET-MAD and D3 (186 atoms): 648 s on 16 vCPUs (AMD EPYC).", "r²SCAN+rVV10 potentials and edges of a bulk crystal in our DFT code, 2 runs (2 to 3 atoms): 3 to 4 s each on 16 vCPUs (AMD EPYC).", "HSE06 band edges of a bulk crystal in our DFT code, 2 runs (2 to 3 atoms): 6 to 7 s each on 16 vCPUs (AMD EPYC, Intel Xeon).", "r²SCAN+rVV10 relaxation of a slab in our DFT code, 3 runs (54 to 186 atoms): 67 to 568 s each on 16 vCPUs (Intel Xeon).", "r²SCAN+rVV10 single point of a slab in our DFT code, 3 runs (54 to 186 atoms): 17 to 213 s each on 16 vCPUs (AMD EPYC)."]}